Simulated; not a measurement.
{"film": "amorphous In–Ga oxide (In:Ga = 3:1)", "defect": "an oxygen vacancy", "series": "Oxygen vacancies in amorphous In–Ga oxide (In:Ga = 3:1), from site to site", "method": "Plane-wave PAW DFT in our DFT code, at the one k-point (¼, ¼, ¼) and at the film's own fixed lattice. r²SCAN found the structures, with the middle of a smooth cutoff at 330 eV in the searches and then at 540 eV. HSE06, DD-PBE0 and HISS are single points at those structures, at 510 eV. DD-PBE0 has 1/ε∞ = 0.255 of exact exchange, by the film's calculated ε∞, and HISS is a double range-separated hybrid. An even number of electrons was relaxed without spin, and then tested for a lower magnetic state in r²SCAN, but in the hybrids only at saddles with a narrow gap. \"HSE06, relaxed\" is no single point, but has each structure converged again in HSE06. At each charge DFT relaxed starting structures about the site, and for a full shell that stayed there a learned potential proposed more. The lowest form at the site was taken, which needn't be the lowest in the cell. Where hops were searched, it then settled, step by step, into any lower minimum that it reaches with its electrons kept, either over less than 0.2 eV or, if that minimum is no hop away, by a way no higher than its lowest hop. Values are for the settled form unless they say otherwise. A vacancy lies at that O site of the perfect film which is left over when all O are matched to those by the least movement, so it can move while trapped electrons stay on some of the same metals. An ionised one often settles at another site, and its main level then includes that move. Annealing, which wasn't done, would let an ionised one find lower sites and the glass close up further about it, and so raise its levels. A hop moves an O or H by over 1.5 Å to another site, or changes what an H is bonded to. It keeps any trapped electrons at every minimum and saddle on its way, and in r²SCAN has a barrier back of at least 0.15 eV. Its barrier is r²SCAN's highest saddle over the start, with no zero-point energy or correction for images. Where it has several, those within 0.1 eV of that one were tested too, and some lower ones, as where its prefactor is large. Its rate adds the waiting time over any of them that lengthens the wait by a quarter or more in some method. An untested one may still be the slowest. A rate is along that one way, and counts no time in any minimum but the start. A hop's end may fall further. A single hop may be undone, so these aren't the activation energies of diffusion. Climbing-image nudged elastic bands (NEBs) ran towards the likeliest neighbouring minima. A saddle was sought at each hump, and any that converged was relaxed down both sides, until saddles, or NEBs with no hump, joined the two ends, or a few rounds had run. The lowest hops found are given, with each sort of end in turn. Rates are from harmonic transition-state theory with quantum modes and no thermal expansion, times Skodje and Truhlar's tunnelling factor for a parabolic barrier. A prefactor is one saddle's rate divided by exp(−barrier/kT), so it includes the zero-point energy, which the barrier leaves out. Every method's rate has r²SCAN's prefactor, in which any other mode within 15 cm⁻¹ of zero counts as 15. The modes are the whole cell's, at the lower cutoff. Structures and charges are r²SCAN's. In, Ga and Zn count as bonded to O within 2.65, 2.35 and 2.5 Å, and to H within 2.45, 2.2 and 2.25. A bond to O is broken or made if it passes that by 0.15 Å on both sides. Coordinates are in Å from the O, the vacant site, the H or the middle of two H.", "film's_making": "The film is modelled by 8 cubic, periodic and stoichiometric cells of 180 atoms, with no surface and no hydrogen of their own. A learned potential cooled each from a melt, at 10 K/ps from 1,900 to 700 K, at no pressure. r²SCAN relaxed the cells to zero pressure, though a cube keeps a shear stress of about 1 GPa, and aged them: it put a vacancy (neutral, and +2) or a proton at each O, or a hydride beside each metal atom, relaxed, undid that and relaxed again, and kept any form that was over 0.04 eV lower with no O–O or metal–metal bond. A wider search can still find lower ones. A sputtered or ALD film isn't made so, and its structure may differ.", "known_errors": "At 34 sites r²SCAN's search was repeated with twice the effort and another seed. Of their 50 lowest barriers, 37 stayed within 0.05 eV. The rest moved by a median of 24%, and three several-fold, mostly as the defect began in another form. At the full cutoff and with opposite finite differences, 12 hops' r²SCAN prefactors moved by 0.08 of a decade (root mean square; 20%), but the harmonic approximation itself wasn't tested. Converged again in cells eight times as large, in r²SCAN at the lower cutoff, 61 barriers moved by 0.10 eV (root mean square; 12% of their mean), and most where the defect rearranges the film widely. Nine more had saddles whose filled level lay over r²SCAN's conduction edge or within 0.3 eV of it, and at least four of those ionised. Even with their electrons kept at the defect, the nine fell by 25% on average (17% in HSE06 at those structures), and two by over 75%. At the same structures, 31 r²SCAN barriers differed in VASP by 0.05 eV (root mean square; 6%). Against the RPA at the same structures, 36 barriers of defects with H were on average 12% lower in r²SCAN, and 7 to 8% in HSE06 and DD-PBE0, while HISS's scattered by 12%. For 24 of bare vacancies, the root mean square difference was 5% in HSE06 and DD-PBE0, 10% in r²SCAN and 14% in HISS. ", "lab_check": "We found no measured barrier or rate that is known to be this defect's, so these values are unchecked. Models of films' anneals and transistors' drift that were built on like calculations have missed their tests against measurements.", "cell": {"atoms": "In54 Ga18 O108", "side_Å": 13.27, "film's_density_g/cm³": 6.51}, "site": "cell 1, site 148 (InGa2), an O that was chosen at random, apart from its cell's others", "charges": [{"charge": "+2", "start": {"vacant_O_site_in_the_perfect_film": {"its_metals_(and_how_many_O_each_has)": "Ga at 1.93 Å (5 O), Ga at 1.93 Å (5 O), In at 2.13 Å (5 O)", "Bader_charge_e": -1.32, "electron's_potential_energy_over_the_mean_at_O_eV": 0.23}}, "search": "20 relaxations at neighbouring places, 48 NEBs and 52 saddles", "hops": [{"hop": "the vacancy moves", "saddles_on_the_way": 1, "at_the_highest": "a rearrangement on the way", "film's_change": {"furthest_move": "O by 2.55 Å", "move_over_0.5_Å": "4 O and 2 Ga", "bonds_broken": "1 In–O and 3 Ga–O", "bonds_made": "1 In–O and 2 Ga–O"}, "saddle": {"its_unstable_mode_moves_most": "O", "moving_O's_metals": "Ga at 1.83 Å (4 O), Ga at 1.88 Å (4 O)", "atoms_within_3.5_Å_of_the_moving_O_xyz": "O 0.00 0.00 0.00; Ga -0.86 -1.15 -1.14; Ga 1.23 -0.65 1.25; Ga 2.05 1.66 -0.57; O 0.43 0.25 2.66; O 0.58 -2.05 -1.83; O 2.78 0.26 0.62; O -2.62 -0.26 -1.14; O 1.47 -2.51 1.16; O 0.82 2.86 -1.47; In -1.64 -0.01 2.88; O -1.78 -2.76 -0.77; O 2.74 0.46 -1.96; O 1.78 2.73 0.99; In -3.15 1.52 -0.05", "imaginary_wavenumber_cm⁻¹": 83}, "end": {"metals_about_the_emptied_site": "InGa2"}, "end_over_the_start_eV": {"r²SCAN": -0.08, "HSE06": 0.05, "DD-PBE0": 0.05, "HISS": 0.17, "HSE06, relaxed": 0.05}, "barrier_eV": {"r²SCAN": 0.42, "HSE06": 0.5, "DD-PBE0": 0.51, "HISS": 0.68, "HSE06, relaxed": 0.5}, "barrier's_range_across_methods": {"eV": 0.26, "percent_of_their_mean": 51}, "zero-point_change_eV": -0.05, "rates": {"100 °C": {"prefactor_THz": 51.0, "log10_of_the_rate_per_second": {"r²SCAN": 8.1, "HSE06": 6.9, "DD-PBE0": 6.8, "HISS": 4.5, "HSE06, relaxed": 6.9}, "range_in_decades": 3.6}, "250 °C": {"prefactor_THz": 41.0, "log10_of_the_rate_per_second": {"r²SCAN": 9.6, "HSE06": 8.8, "DD-PBE0": 8.7, "HISS": 7.1, "HSE06, relaxed": 8.8}, "range_in_decades": 2.5}, "400 °C": {"prefactor_THz": 38.0, "log10_of_the_rate_per_second": {"r²SCAN": 10.5, "HSE06": 9.8, "DD-PBE0": 9.8, "HISS": 8.5, "HSE06, relaxed": 9.8}, "range_in_decades": 2.0}}}, {"hop": "the vacancy moves", "saddles_on_the_way": 1, "film's_change": {"furthest_move": "O by 2.20 Å", "move_over_0.5_Å": "6 O, 1 Ga and 2 In", "bonds_broken": "3 In–O and 3 Ga–O", "bonds_made": "3 In–O and 2 Ga–O"}, "saddle": {"its_unstable_mode_moves_most": "O", "moving_O's_metals": "Ga at 1.82 Å (4 O), In at 2.07 Å (5 O)", "atoms_within_3.5_Å_of_the_moving_O_xyz": "O 0.00 0.00 0.00; Ga 0.69 1.40 -0.92; In -1.99 0.54 0.22; O -0.69 -1.96 1.67; O -1.08 2.21 -1.18; O 1.92 0.48 -1.94; In 1.32 -1.45 2.01; Ga -1.43 -2.50 0.11; O -1.73 1.04 2.22; O 2.87 -0.04 1.04; O -0.50 -2.59 -1.57; O -2.82 -1.37 -0.28; Ga -0.84 -1.19 -2.80; O 1.75 2.63 -0.06; O 1.93 -2.55 0.26; In 3.06 -0.96 -0.89", "imaginary_wavenumber_cm⁻¹": 86}, "end": {"metals_about_the_emptied_site": "InGa2"}, "end_over_the_start_eV": {"r²SCAN": 0.07, "HSE06": 0.19, "DD-PBE0": 0.19, "HISS": 0.28, "HSE06, relaxed": 0.14}, "barrier_eV": {"r²SCAN": 0.83, "HSE06": 0.87, "DD-PBE0": 0.88, "HISS": 0.95, "HSE06, relaxed": 0.88}, "barrier's_range_across_methods": {"eV": 0.12, "percent_of_their_mean": 14}, "zero-point_change_eV": -0.03, "rates": {"100 °C": {"prefactor_THz": 60.0, "log10_of_the_rate_per_second": {"r²SCAN": 2.6, "HSE06": 2.0, "DD-PBE0": 1.9, "HISS": 0.9, "HSE06, relaxed": 2.0}, "range_in_decades": 1.6}, "250 °C": {"prefactor_THz": 58.0, "log10_of_the_rate_per_second": {"r²SCAN": 5.8, "HSE06": 5.4, "DD-PBE0": 5.3, "HISS": 4.6, "HSE06, relaxed": 5.3}, "range_in_decades": 1.2}, "400 °C": {"prefactor_THz": 57.0, "log10_of_the_rate_per_second": {"r²SCAN": 7.5, "HSE06": 7.2, "DD-PBE0": 7.2, "HISS": 6.6, "HSE06, relaxed": 7.2}, "range_in_decades": 0.9}}}, {"hop": "the vacancy moves", "saddles_on_the_way": 6, "film's_change": {"furthest_move": "O by 2.32 Å", "move_over_0.5_Å": "10 O, 4 In and 2 Ga", "bonds_broken": "13 In–O and 4 Ga–O", "bonds_made": "13 In–O and 3 Ga–O"}, "saddle": {"its_unstable_mode_moves_most": "O", "moving_O's_metals": "Ga at 1.85 Å (4 O), Ga at 1.97 Å (5 O), In at 2.61 Å (6 O)", "atoms_within_3.5_Å_of_the_moving_O_xyz": "O 0.00 0.00 0.00; Ga -0.36 -0.23 1.80; Ga -0.29 1.14 -1.58; O -0.04 -0.68 -2.44; O -0.02 2.55 -0.31; In 1.85 -1.14 -1.45; In 1.64 1.92 0.91; O 1.26 0.38 2.49; O 0.02 -2.02 2.02; In -1.47 -2.07 -1.48; O 0.66 -2.90 -1.06; O 2.74 -1.64 0.39; O -2.07 1.09 -2.23; O -1.68 0.50 2.99", "imaginary_wavenumber_cm⁻¹": 123}, "end": {"metals_about_the_emptied_site": "In2Ga"}, "end_over_the_start_eV": {"r²SCAN": 1.28, "HSE06": 1.34, "DD-PBE0": 1.35, "HISS": 1.43, "HSE06, relaxed": 1.32}, "barrier_eV": {"r²SCAN": 1.59, "HSE06": 1.69, "DD-PBE0": 1.7, "HISS": 1.83, "HSE06, relaxed": 1.66}, "barrier's_range_across_methods": {"eV": 0.24, "percent_of_their_mean": 14}, "zero-point_change_eV": -0.03, "rates": {"100 °C": {"prefactor_THz": 130.0, "log10_of_the_rate_per_second": {"r²SCAN": -7.3, "HSE06": -8.8, "DD-PBE0": -8.9, "HISS": -10.6, "HSE06, relaxed": -8.2}, "range_in_decades": 3.3}, "250 °C": {"prefactor_THz": 130.0, "log10_of_the_rate_per_second": {"r²SCAN": -1.2, "HSE06": -2.2, "DD-PBE0": -2.3, "HISS": -3.5, "HSE06, relaxed": -1.9}, "range_in_decades": 2.4}, "400 °C": {"prefactor_THz": 120.0, "log10_of_the_rate_per_second": {"r²SCAN": 2.2, "HSE06": 1.4, "DD-PBE0": 1.4, "HISS": 0.4, "HSE06, relaxed": 1.7}, "range_in_decades": 1.8}}}]}, {"charge": "0", "start": {"vacant_O_site_in_the_perfect_film": {"its_metals_(and_how_many_O_each_has)": "Ga at 1.93 Å (5 O), Ga at 1.93 Å (5 O), In at 2.13 Å (5 O)", "Bader_charge_e": -1.32, "electron's_potential_energy_over_the_mean_at_O_eV": 0.23}, "trapped_electrons": {"of_the_highest_filled_level": "In with 3 O has 23% (and gains 0.69 e), Ga with 4 O has 16% (and gains 0.46 e)", "closest_of_those_metals": "In–Ga at 2.64 Å, against 2.97 in the perfect film"}}, "search": "14 relaxations at neighbouring places, 11 NEBs and 15 saddles", "ionising": "It can give electrons to the conduction band. In r²SCAN the lowest such way found has its top 0.29 eV over the start. That is only an upper bound, and has no rate, since the band lies well over its true edge at this k-point.", "hops": "None with a converged saddle and its electrons trapped all the way was found within about 3.5 eV, which doesn't show that there is none."}], "note_on_the_runs": "A run of rough relaxations has up to four, with the time of all and the steps of the longest.", "run_times": ["rough r²SCAN relaxations of a search, in our DFT code, 11 runs (179 atoms): 115 to 564 s each on 8 vCPUs (AMD EPYC).", "rough r²SCAN bands, with their saddles and descents, in our DFT code, 59 runs (179 atoms): 124 to 2,191 s each on 8 vCPUs (AMD EPYC).", "r²SCAN saddle search and single point, in our DFT code, 4 runs (179 atoms): 224 to 380 s each on 8 vCPUs (AMD EPYC).", "single points in HSE06, DD-PBE0, HISS, with the search for lower states, in our DFT code (179 atoms): 40 s on one H100.", "HSE06 saddle search and single point, in our DFT code, 3 runs (179 atoms): 29 to 33 s each on one H200.", "r²SCAN relaxation and single point, in our DFT code, 3 runs (179 atoms): 152 to 231 s each on 8 vCPUs (AMD EPYC).", "single points in HSE06, DD-PBE0, HISS, with the search for lower states, in our DFT code, 5 runs (179 atoms): 39 to 42 s each on one H200.", "HSE06 relaxation and single point, in our DFT code, 3 runs (179 atoms): 20 to 25 s each on one H200.", "the whole cell's rough r²SCAN force constants, by finite differences, in our DFT code, 4 runs (179 atoms): 178 to 205 s each on one H200."]}